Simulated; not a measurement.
{"formula": "La5Sn3S", "space_group": "P6_3/mcm", "property": "Bader charges", "method": {"name": "r²SCAN, with Bader's analysis of the density", "program": "our DFT code", "known_error": "In our tests on over 100 crystals, our DFT code's and VASP's mean charges of an element differed by 0.01 e in the median, and by about 0.3 e at most, in perchlorates, where our DFT code's match a calculation with all the electrons."}, "notes": ["Sites are numbered by element in the order of the structure's list, and are given only where an element's atoms differ by 0.05 e or more.", "A Bader charge is not an oxidation state: in a salt it's usually smaller, and in an alloy it also counts how the atoms share the space.", "Our own script averages the atoms' charges, and gives any maximum of the density on a bond between two like atoms of a non-metal or metalloid to those atoms.", "Electrons between the atoms, as in an electride, count as an atom's unless the density has a maximum there.", "The values leave out spin–orbit coupling."], "caution": "The crystal's structure or ground state is in some doubt; see the notes after the results.", "structure": {"cell": {"a": 9.593, "c": 7.131}, "sites": [["La", "4d", "1/3", "2/3", 0], ["La", "6g", 0.2452, 0, 0.25], ["Sn", "6g", 0.6042, 0, 0.25], ["S", "2b", 0, 0, 0]], "relaxed_in": "r²SCAN", "starting_structure": "a guess, made by putting other elements into another crystal's structure, and relaxing or resizing it with learned potentials"}, "values": {"mean_charges_e": {"La": 1.4, "Sn": -1.86, "S": -1.41}, "charges_of_unlike_sites_e": {"La1": 1.24, "La2": 1.5}, "mean_basin_volumes_Å3": {"La": 25.5, "Sn": 43.6, "S": 25.7}}, "ground_state": {"method": "r²SCAN", "program": "our DFT code", "energy_above_hull_meV_per_atom": 0, "magnetic_order": "ferromagnetic"}, "notes_on_the_results": {"notes": ["The remaining notes are on the crystal's structure and ground state.", "DFT often gives a metal weak moments that the real one lacks, so this one's may not be real."]}, "run_times": {"this_property": ["Our DFT code, r²SCAN single point with Bader charges (18 atoms, 189 k-points, spin-polarised): 63 s on 16 vCPUs (AMD EPYC)."]}}